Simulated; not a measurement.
{"formula": "Bi6ScNb3O18", "space_group": "P1", "property": "band gap", "method": {"name": "HSE06, without phonons or spin–orbit coupling, but for the values that name the coupling", "program": "dft", "known_error": "In our tests on 25 oxides of early transition metals to which it gave 2 to 4 eV, HSE06 missed the measured gap, mostly an edge of absorption, by 0.4 eV on average, and was usually too wide."}, "notes": ["HSE06's band edges were sought on its k-mesh, at points where the ground state's bands lie at or near their edges, and where its own levels pointed to a narrower gap. So a place that symmetry doesn't fix is usually taken from those bands, and is only rough.", "The change that spin–orbit coupling makes to the gap is from HSE06 made self-consistent with it.", "Coordinates of k are in the reciprocal axes of the conventional cell."], "values": {"band_gap_eV": 3.81, "gap_type": "indirect", "valence_top_at": "near k = (0.44, 0.45, −0.54)", "conduction_bottom_at": "zone-boundary point k = (0, 0, 0.5)", "least_direct_gap_eV": 4.0, "least_direct_gap_at": "zone-boundary point k = (0, 0, 0.5)", "band_gap_with_spin_orbit_eV": 3.65, "least_direct_gap_with_spin_orbit_eV": 3.82}, "structure": {"cell": {"a": 5.476, "b": 5.544, "c": 13.185, "alpha": 90.17, "beta": 101.79, "gamma": 90.32}, "sites": [["Bi", "1a", 0, 0, 0], ["Bi", "1a", 0.0317, 0.5111, 0.1928], ["Bi", "1a", 0.2593, 0.5137, 0.608], ["Bi", "1a", 0.436, 0.4673, 0.9967], ["Bi", "1a", 0.5877, 0.9864, 0.1987], ["Bi", "1a", 0.7403, 0.013, 0.6084], ["Sc", "1a", 0.3303, 0.0721, 0.7713], ["Nb", "1a", 0.1632, 0.0605, 0.4245], ["Nb", "1a", 0.6621, 0.5616, 0.4254], ["Nb", "1a", 0.8391, 0.5747, 0.7738], ["O", "1a", 0.0181, 0.0687, 0.2858], ["O", "1a", 0.0147, 0.3102, 0.7222], ["O", "1a", 0.0867, 0.7913, 0.7222], ["O", "1a", 0.2358, 0.2785, 0.099], ["O", "1a", 0.2644, 0.7705, 0.0996], ["O", "1a", 0.3254, 0.1157, 0.5934], ["O", "1a", 0.3349, 0.1011, 0.9215], ["O", "1a", 0.3681, 0.3761, 0.4198], ["O", "1a", 0.4535, 0.8793, 0.4226], ["O", "1a", 0.5232, 0.406, 0.7612], ["O", "1a", 0.6506, 0.8886, 0.7609], ["O", "1a", 0.6597, 0.6135, 0.5897], ["O", "1a", 0.6631, 0.5993, 0.2859], ["O", "1a", 0.7423, 0.2771, 0.1003], ["O", "1a", 0.7749, 0.7751, 0.1024], ["O", "1a", 0.9036, 0.3138, 0.4636], ["O", "1a", 0.9621, 0.8127, 0.4681], ["O", "1a", 0.9676, 0.5705, 0.9127]], "relaxed_in": "r²SCAN", "starting_structure": "a guess, made by putting other elements into another crystal's structure, and relaxing or resizing it with learned potentials"}, "ground_state": {"method": "r²SCAN", "program": "dft", "energy_above_hull_meV_per_atom": 0, "band_gap_eV": 2.99, "band_gap_with_spin_orbit_eV": 2.87, "magnetic_order": "none"}, "run_times": {"this_property": ["HSE06 single point with band energies, 2 runs (28 atoms): 2.5 min (30 k-points, bands at 9 k-points) and 3.7 min (9 k-points, bands at 4 k-points) on 16 vCPUs.", "HSE06+SOC single point with band energies (28 atoms, 9 k-points, bands at 4 k-points): 8.0 min on 32 vCPUs (Intel Xeon).", "Together these used 5.9 vCPU-hours."]}}